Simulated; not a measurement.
{"film": "amorphous In–Ga–Zn oxide (In:Ga:Zn = 1:3:2)", "defect": "one added Cl", "series": "Added Cl atoms in amorphous In–Ga–Zn oxide (In:Ga:Zn = 1:3:2), from site to site", "method": "Plane-wave PAW DFT in our DFT code, at the one k-point (¼, ¼, ¼) and at the film's own fixed lattice. r²SCAN found the structures, with the middle of a smooth cutoff at 330 eV in the searches and then at 540 eV. HSE06, DD-PBE0 and HISS are single points at those structures, at 510 eV. DD-PBE0 has 1/ε∞ = 0.294 of exact exchange, by the film's calculated ε∞, and HISS is a double range-separated hybrid. An even number of electrons was relaxed without spin, and then tested for a lower magnetic state in r²SCAN, but not in the hybrids. \"HSE06, relaxed\" is no single point, but has each structure converged again in HSE06. At each charge DFT relaxed starting structures about the site. Where a first round of those gave a form of the wanted sort, with an even number of electrons, a learned potential proposed more. The lowest form of that sort was taken, which needn't be the lowest in the cell. Where hops were searched, it then settled, step by step, into any lower minimum that it reaches with its charge kept, either over less than 0.2 eV or, if that minimum is no hop away, by a way no higher than its lowest hop. The film wasn't annealed about it. Only the ion Cl⁻ was searched, between the film's atoms or in the place of an O that it pushes out. The first starts lay within about 3.5 Å of the chosen O, and were followed wherever they relaxed to. A hop moves the defect by over 1.5 Å, or changes which anions are bonded to each other. It keeps its charge all the way, and in r²SCAN has a barrier back of at least 0.15 eV. Ways on which the charge leaves for a band weren't aimed at, and don't count. A move of under 2.5 Å counts only if the ion both loses a metal and gains one. Changing places with an O was hardly searched. A hop may only cross the void that it's in, and leaving that can take several times as much, so the lowest doesn't show how mobile it is. A hop's barrier is r²SCAN's highest saddle over the start, with no zero-point energy or correction for images. Where it has several, those within 0.1 eV of that one were tested too, and some lower ones, as where its prefactor is large. Its rate adds the waiting time over any of them that lengthens the wait by a quarter or more in some method. An untested one may still be the slowest. A rate is along that one way, and counts no time in any minimum but the start. A hop's end may fall further. A single hop may be undone, so these aren't the activation energies of diffusion. Climbing-image nudged elastic bands (NEBs) ran towards the likeliest neighbouring minima. A saddle was sought at each hump, and any that converged was relaxed down both sides, until saddles, or NEBs with no hump, joined the two ends, or a few rounds had run. The lowest hops found are given, with each sort of end in turn. Rates are from harmonic transition-state theory with quantum modes and no thermal expansion, times Skodje and Truhlar's tunnelling factor for a parabolic barrier. A prefactor is one saddle's rate divided by exp(−barrier/kT), so it includes the zero-point energy, which the barrier leaves out. Every method's rate has r²SCAN's prefactor, in which any other mode within 15 cm⁻¹ of zero counts as 15. The modes are the whole cell's, at the lower cutoff. Structures and charges are r²SCAN's. A way that was still unjoined after a few rounds of NEBs was dropped, unless those put it under every joined hop, in which case more were run. In, Ga and Zn count as bonded to O, F or N within 2.65, 2.35 and 2.5 Å, and to Cl within 0.35 more. Two anions are bonded within 2.1 Å, or 2.3 with Cl. A metal's count of O leaves out an added O₂. Its bond to O is broken or made if it passes that length by 0.15 Å on both sides.", "film's_making": "The film is modelled by 8 cubic, periodic and stoichiometric cells of 168 atoms, with no surface and no hydrogen of their own. A learned potential cooled each from a melt, at 10 K/ps from 1,900 to 700 K, at no pressure. r²SCAN relaxed the cells to zero pressure, though a cube keeps a shear stress of about 1 GPa, and aged them: it put a vacancy (neutral, and +2) or a proton at each O, or a hydride beside each metal atom, relaxed, undid that and relaxed again, and kept any form that was over 0.04 eV lower with no O–O or metal–metal bond. A wider search can still find lower ones. A sputtered or ALD film isn't made so, and its structure may differ.", "known_errors": "At 14 sites of seven such defects in two compositions, r²SCAN's search was repeated with about twice the starts and paths. Two, of F and Cl in an O's place, found lower starts and hadn't ended. Of the others' 14 lowest barriers, eight stayed within 0.05 eV, and six fell, by 3 to 23%, so a lower hop is often missed. Converged again in cells four times as large, in r²SCAN at the lower cutoff, 13 barriers moved by 0.06 eV (root mean square; 4% of their mean), and one of them by about 20%. Another, which moves 26 atoms, didn't converge there. At the same structures, 94 r²SCAN barriers, none of them O₂'s, differed in VASP by 0.05 eV (root mean square; 4% of their mean), and the oxide ion's by 9%. Against the RPA at the same structures, 131 barriers of F, Cl, N₂ and the oxide ion differed by 8% in r²SCAN, 4% in HSE06, 5% in DD-PBE0 and 14% in HISS (root mean squares, over their mean of 1.3 eV). These defects' prefactors weren't tested, and nor was the harmonic approximation.", "lab_check": "We know of no measured barrier or rate that is surely this defect's, so these values are unchecked.", "cell": {"atoms": "In12 Ga36 Zn24 O96", "side_Å": 12.92, "film's_density_g/cm³": 5.48}, "site": "cell 4, site 145, an O that was chosen at random, apart from its cell's others", "charges": [{"charge": "−1", "start": {"it_is": "a chloride ion", "its_anions": [{"atom": "Cl", "its_metals_(and_how_many_O_each_has)": "Zn at 2.56 Å (3 O), In at 2.56 Å (5 O), Zn at 2.65 Å (4 O), Zn at 2.74 Å (4 O)", "Bader_charge_e": -0.66}]}, "search": "21 relaxations at neighbouring places, 28 NEBs and 39 saddles, some of which may be the same", "hops": [{"hop": "Cl moves to another place", "its_move_Å": 1.53, "its_metals": {"kept": "Zn", "lost": "InZn2", "gained": "In2"}, "saddles_on_the_way": 3, "at_the_highest": "a rearrangement on the way", "film's_change": {"furthest_move": "O by 1.80 Å", "move_over_0.5_Å": "7 O, 1 Cl, 2 Zn, 1 In and 1 Ga", "bonds_broken": "1 In–O, 2 Ga–O and 1 Zn–O", "bonds_made": "1 In–O, 2 Ga–O and 4 Zn–O"}, "saddle": {"its_unstable_mode_moves_most": "O", "its_anions": [{"atom": "Cl", "its_metals_(and_how_many_O_each_has)": "Zn at 2.45 Å (4 O), Zn at 2.50 Å (4 O), In at 2.83 Å (5 O)", "Bader_charge_e": -0.69}], "moving_O's_metals": "Ga at 1.79 Å (4 O), Zn at 1.93 Å (4 O)", "atoms_within_3.5_Å_of_the_moving_O_xyz": "O 0.00 0.00 0.00; Ga -0.25 1.65 -0.67; Zn -1.50 -0.32 1.17; Ga -0.39 -1.53 -1.94; O 0.39 2.74 0.68; O -1.50 -0.06 -2.44; Ga 0.23 -2.73 0.92; O -0.64 -1.77 2.23; O -0.78 -2.75 -0.63; In 0.69 1.58 2.46; O -2.04 2.11 -1.00; O 1.97 -2.28 0.85; O -1.38 1.07 2.59; O -3.08 -0.57 0.03; O 1.31 -1.22 -2.57; O 0.58 2.22 -2.21; Ga -3.08 0.51 -1.48; Zn 2.84 -0.84 1.78", "imaginary_wavenumber_cm⁻¹": 97}, "end": {"it_is": "a chloride ion", "its_anions": [{"atom": "Cl", "its_metals_(and_how_many_O_each_has)": "Zn at 2.60 Å (4 O), In at 2.72 Å (6 O), In at 2.77 Å (5 O)", "Bader_charge_e": -0.7}]}, "end_over_the_start_eV": {"r²SCAN": -0.16, "HSE06": -0.26, "DD-PBE0": -0.28, "HISS": -0.36}, "barrier_eV": {"r²SCAN": 0.27, "HSE06": 0.24, "DD-PBE0": 0.25, "HSE06, relaxed": 0.23}, "barrier's_range_across_methods": {"eV": 0.04, "percent_of_their_mean": 15}, "zero-point_change_eV": 0.0, "other_saddles_that_slow_it": [{"over_r²SCAN's_highest_eV": {"r²SCAN": -0.01, "HSE06": 0.01, "DD-PBE0": 0.02, "HISS": 0.04}, "imaginary_wavenumber_cm⁻¹": 52, "zero-point_change_eV": -0.01, "prefactor_THz": {"100 °C": 3.1, "250 °C": 3.1, "400 °C": 3.1}}], "rates": {"100 °C": {"prefactor_THz": 3.6, "log10_of_the_rate_per_second": {"r²SCAN": 8.6, "HSE06": 8.9, "DD-PBE0": 8.7, "HISS": 8.5, "HSE06, relaxed": 9.0}, "range_in_decades": 0.5}, "250 °C": {"prefactor_THz": 3.7, "log10_of_the_rate_per_second": {"r²SCAN": 9.7, "HSE06": 9.8, "DD-PBE0": 9.7, "HISS": 9.6, "HSE06, relaxed": 9.9}, "range_in_decades": 0.3}, "400 °C": {"prefactor_THz": 3.8, "log10_of_the_rate_per_second": {"r²SCAN": 10.2, "HSE06": 10.4, "DD-PBE0": 10.3, "HISS": 10.2, "HSE06, relaxed": 10.4}, "range_in_decades": 0.2}}, "notes": ["At the end, relaxing in HSE06 led to another structure, with a move of 0.8 Å, so that has no value.", "Its rates count the other saddle given too, while the barrier and the prefactor beside them are those of r²SCAN's highest alone. A height over it is from single points at both saddles, as the search left them, with spin tested only at a narrow gap. Relaxed HSE06 takes HSE06's."]}, {"hop": "Cl moves to another place", "its_move_Å": 3.98, "its_metals": {"kept": "none", "lost": "InZn3", "gained": "In"}, "saddles_on_the_way": 2, "film's_change": {"furthest_move": "Cl by 3.98 Å", "move_over_0.5_Å": "1 Cl, 9 O, 1 Zn, 1 Ga and 1 In", "bonds_broken": "1 In–O and 1 Ga–O", "bonds_made": "1 In–O and 2 Zn–O"}, "saddle": {"its_unstable_mode_moves_most": "Cl", "its_anions": [{"atom": "Cl", "its_metals_(and_how_many_O_each_has)": "Zn at 2.31 Å (4 O), In at 2.50 Å (5 O)", "Bader_charge_e": -0.61}], "atoms_within_3.5_Å_of_the_moving_Cl_xyz": "Cl 0.00 0.00 0.00; Zn -2.21 0.68 -0.04; In -0.59 -2.35 -0.63; O 1.80 -0.87 -1.85; O -2.43 -1.25 0.36; O -1.27 2.60 0.20; O 2.03 2.00 -0.74; O 2.64 -0.81 1.09; Zn 1.76 0.94 -2.36; O 1.46 -3.09 -0.15; In 0.50 3.39 -0.65", "imaginary_wavenumber_cm⁻¹": 50}, "end": {"it_is": "a chloride ion", "its_anions": [{"atom": "Cl", "its_metals_(and_how_many_O_each_has)": "In at 2.51 Å (4 O)", "Bader_charge_e": -0.69}]}, "end_over_the_start_eV": {"r²SCAN": 0.79, "HSE06": 0.75, "DD-PBE0": 0.75, "HISS": 0.74, "HSE06, relaxed": 0.75}, "barrier_eV": {"r²SCAN": 1.81, "HSE06": 1.78, "DD-PBE0": 1.8, "HISS": 1.84, "HSE06, relaxed": 1.79}, "barrier's_range_across_methods": {"eV": 0.06, "percent_of_their_mean": 3}, "zero-point_change_eV": 0.03, "rates": {"100 °C": {"prefactor_THz": 0.31, "log10_of_the_rate_per_second": {"r²SCAN": -13.0, "HSE06": -12.6, "DD-PBE0": -12.8, "HISS": -13.4, "HSE06, relaxed": -12.6}, "range_in_decades": 0.8}, "250 °C": {"prefactor_THz": 0.35, "log10_of_the_rate_per_second": {"r²SCAN": -5.9, "HSE06": -5.6, "DD-PBE0": -5.8, "HISS": -6.2, "HSE06, relaxed": -5.7}, "range_in_decades": 0.6}, "400 °C": {"prefactor_THz": 0.37, "log10_of_the_rate_per_second": {"r²SCAN": -2.0, "HSE06": -1.8, "DD-PBE0": -1.9, "HISS": -2.2, "HSE06, relaxed": -1.8}, "range_in_decades": 0.4}}, "notes": ["Much of the cell rearranges on the way, so its barrier and prefactor may depend strongly on the cell's size."]}], "barriers_of_the_other_hops_that_were_found,_in_r²SCAN_at_the_lower_cutoff_eV": [2.34], "notes": ["r²SCAN's search also met a minimum 0.30 eV under the start, with the defect 3.9 Å away and 10 of the atoms moved by over 0.5 Å."]}], "note_on_the_runs": "A run of rough relaxations has up to four, with the time of all and the steps of the longest.", "run_times": ["rough r²SCAN relaxations of a search, in our DFT code, 6 runs (169 atoms): 247 to 1,212 s each on 4 vCPUs (AMD EPYC, Intel Xeon).", "rough r²SCAN bands, with their saddles and descents, in our DFT code, 28 runs (169 atoms): 669 to 7,036 s each on 4 vCPUs (AMD EPYC, Intel Xeon).", "r²SCAN saddle search and single point, in our DFT code, 2 runs (169 atoms): 211 to 334 s each on 8 vCPUs (AMD EPYC, Intel Xeon).", "single points in HSE06, DD-PBE0, HISS, with the search for lower states, in our DFT code, 4 runs (169 atoms): 41 to 54 s each on one H100.", "HSE06 saddle search and single point, in our DFT code, 2 runs (169 atoms): 35 to 63 s each on one H100.", "r²SCAN relaxation and single point, in our DFT code, 2 runs (169 atoms): 253 to 674 s each on 8 vCPUs (AMD EPYC, Intel Xeon).", "HSE06 relaxation and single point, in our DFT code, 2 runs (169 atoms): 31 to 33 s each on one H100.", "the whole cell's rough r²SCAN force constants, by finite differences, in our DFT code, 5 runs (169 atoms): 175 to 213 s each on one H100.", "single points in r²SCAN, HSE06, DD-PBE0, HISS, with the search for lower states, in our DFT code, 3 runs (169 atoms): 41 to 46 s each on one H100."]}